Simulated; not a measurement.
{"formula": "La2P3N7", "space_group": "C2/c", "property": "dielectric response", "method": {"name": "r²SCAN perturbation theory, at 0 K", "program": "dft", "known_error": "In our tests against measurements, in r²SCAN, electronic permittivities of main-group and closed-shell compounds were typically 4% too high (65 crystals), and static ones under 20 were 4% off (85, mostly measured at room temperature)."}, "notes": ["The indices and the reflectance, at normal incidence, hold well below the gap and above the vibrations, and the polarisability is by Clausius and Mossotti's relation. A single permittivity is a mean over directions, and the single index and the reflectance follow from the mean electronic permittivity. The principal indices are listed lowest first, and the birefringence is their spread.", "Tensors have x along a and y in the plane of a and b, and a Born tensor is that of the atom at its site's listed position, with a row for each direction of the field. An element's sites are numbered in the structure's order.", "The listed frequencies are harmonic, at Γ and transverse, with each degenerate set given once. Stability away from Γ wasn't calculated.", "The remaining notes are on the crystal's structure and ground state.", "The gap in r²SCAN is typically 20 to 30% too narrow, by our tests."], "caution": "Some of these results are doubtful; see the notes after them.", "values": {"static_permittivity": 14.5, "electronic_permittivity": 5.22, "ionic_permittivity": 9.26, "refractive_index": 2.29, "principal_refractive_indices": [2.25, 2.284, 2.321], "birefringence": 0.071, "reflectance_below_the_gap": 0.153, "electronic_polarisability_Å3_per_formula_unit": 20.8, "static_permittivity_tensor": [[15.0, 0, -0.6], [0, 12.8, 0], [-0.6, 0, 15.6]], "electronic_permittivity_tensor": [[5.12, 0, -0.07], [0, 5.39, 0], [-0.07, 0, 5.16]], "born_charges_e": [{"site": "La", "mean": 4.14, "tensor": [[4.02, 0.09, -0.03], [0.17, 4.37, -0.07], [-0.07, -0.17, 4.04]]}, {"site": "P1", "mean": 3.92, "tensor": [[4.19, 0, 0.18], [0, 2.99, 0], [0.24, 0, 4.59]]}, {"site": "P2", "mean": 3.67, "tensor": [[3.73, 0.1, -0.22], [0.19, 3.89, 0.01], [-0.26, 0.04, 3.4]]}, {"site": "N1", "mean": -2.9, "tensor": [[-3.42, 0, 0.63], [0, -2.41, 0], [0.68, 0, -2.87]]}, {"site": "N2", "mean": -2.73, "tensor": [[-2.25, 0, 0.02], [0.12, -2.43, -0.2], [0.11, -0.12, -3.51]]}, {"site": "N3", "mean": -2.82, "tensor": [[-2.46, 0.02, 0.18], [0.06, -3.58, -0.19], [0.19, -0.19, -2.43]]}, {"site": "N4", "mean": -2.77, "tensor": [[-3.42, 0.1, -0.36], [0.15, -2.53, -0.07], [-0.43, 0, -2.36]]}], "infrared_active_frequencies_cm-1": [108, 122, 157, 164, 170, 228, 260, 295, 316, 331, 355, 378, 424, 428, 480, 480, 496, 559, 599, 608, 610, 688, 708, 713, 736, 819, 890, 913, 1004, 1019, 1029, 1055, 1076], "permittivity_that_each_adds": [0.0, 0.08, 1.94, 1.68, 0.01, 1.87, 0.04, 0.0, 0.04, 0.18, 0.16, 0.0, 0.24, 0.0, 0.01, 0.7, 0.71, 0.0, 0.06, 0.04, 0.0, 0.0, 0.02, 0.02, 0.17, 0.16, 0.36, 0.4, 0.06, 0.0, 0.0, 0.3, 0.0], "other_optical_frequencies_cm-1": [107, 116, 130, 133, 153, 156, 175, 238, 249, 253, 280, 301, 328, 329, 351, 377, 391, 444, 459, 487, 522, 610, 628, 643, 685, 722, 749, 769, 819, 891, 918, 921, 1021, 1029, 1053, 1079], "highest_polar_longitudinal_frequency_cm-1": 1164}, "structure": {"cell": {"a": 7.851, "b": 10.39, "c": 7.82, "beta": 111.1}, "sites": [["La", "8f", 0.2264, 0.042, 0.4787], ["P", "4e", 0, 0.7436, 0.25], ["P", "8f", 0.1145, 0.273, 0.1338], ["N", "4e", 0, 0.3445, 0.25], ["N", "8f", 0.0293, 0.3472, 0.9303], ["N", "8f", 0.107, 0.1212, 0.1336], ["N", "8f", 0.177, 0.163, 0.7713]], "relaxed_in": "r²SCAN", "starting_structure": "a guess, made by putting other elements into another crystal's structure, and relaxing or resizing it with learned potentials"}, "ground_state": {"method": "r²SCAN", "program": "dft", "energy_above_hull_meV_per_atom": 0, "magnetic_order": "none"}, "notes_on_the_results": {"notes": ["The k-mesh may be coarse for the vibrations. It wasn't refined further, since a small error in their forces would change the static permittivity by under 4%.", "Of the 9.26 that the ions add to the mean permittivity, 1.94 comes from the vibration at 157 cm⁻¹ (kinetic energy 41% La, 32% P and 27% N), 1.87 from that at 228 cm⁻¹ (40% La, 37% N and 24% P) and 1.68 from that at 164 cm⁻¹ (40% La, 32% P and 29% N). The polar vibrations' mean frequency, weighted by what each adds and taken over inverse squares, is 219 cm⁻¹.", "The lowest optical vibration's kinetic energy is 99% La, and the highest one's 85% N and 15% P.", "The structure's symmetry forbids piezoelectricity."]}, "run_times": {"this_property": ["r²SCAN DFPT Γ-point phonons, permittivity and Born charges with their ground state (24 atoms, 36 k-points, further k-points of its own for the field's response): 36 s on 16 vCPUs (Intel Xeon)."]}}